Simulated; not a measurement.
{"property": "how strain changes a point defect's energies", "host": "α-Al2O3", "formula": "Al2O3", "defect": "Ca on a site of Al paired with Zn on a site of Al", "symbol": "Ca_Al–Zn_Al", "method": "Plane-wave PAW DFT, in a supercell of 190 sites with one k-point away from Γ, Gaussian smearing of 0.01 eV and no symmetry, at 0 K and without vibrations, dispersion or spin–orbit coupling. Each charge starts from its own lowest site, structure and spin, which a search of many sites, rebonded shapes and random moves had found in r²SCAN and HSE06, without strain and with an older build. HSE06 relaxed the atoms to 0.005 eV/Å without strain, and to 0.01 at each strain of the series. DD-r²SCAN and r²SCAN each moved the atoms again, without strain. Each method has its own lattice and elastic constants, and its cutoff's middle is 510 eV in HSE06, 570 eV in DD-r²SCAN and 570 eV in r²SCAN. DD-r²SCAN is a dielectric-dependent global hybrid on r²SCAN, whose 32.2% of exact exchange is the inverse of r²SCAN's optical permittivity. G₀W₀ gives only the slope of the host's gap, on r²SCAN's orbitals and lattice and among 4×4×4 k-points. Each relaxed cell was searched for lower electronic states, with an open shell's net spin held. A strained one starts from the unstrained structure and magnetic order, so another form may come lower under strain. Dipoles come from the stress less the perfect supercell's, averaged over the defect's own symmetry. Charged formation energies have Kumagai and Oba's correction, with r²SCAN's static permittivity and its slope in the strain. Their dipoles take the band edge's own slope, in place of the program's estimated offset.", "known_error": "Against measurements, and as a share of their mean size, HSE06 missed the volumes of 12 dopants in Si, Ge, GaAs and diamond by 20% on average, the pressure shifts of 16 levels in Si, Ge, GaAs and InP by 19%, and the traceless dipoles of 6 defects in Si and diamond by 26%, with every clear sign right. Most of those levels' shifts are largely the band's own. No other host was checked, and so no oxide or nitride.", "definitions": "Strain and stress are positive in tension. The conventional cell's a lies along x and its b in the plane of x and y, and tensors are listed as xx, yy, zz, yz, xz and xy. The elastic dipole is minus the formation energy's slope in the strain, with the atoms' chemical potentials fixed. The relaxation volume is that energy's slope in the pressure, where 1 Å³ is 6.24 meV/GPa. It's the crystal's change of volume at a fixed number of sites. An atom's listed neighbours are only its nearest, and may leave out bonds that are over about a tenth longer. A charged defect's values depend on where its electrons go, and have the Fermi level tied to the valence band's top unless they name the conduction band. Where a strain splits either edge, dipoles and slopes take its mean, while the series takes the highest valence state and the lowest conduction one. Under biaxial strain the crystal is a film on the named plane with a free face, and under uniaxial stress a bar along the named direction with free sides, both by linear elasticity. Slopes are for the printed orientation under each equivalent plane or direction. The series takes at each sign the one that lowers the energy most, as if the defect could turn. Each charge is oriented and turned by itself, so the difference of two charges' printed slopes needn't be a level's. The values hold only for the printed form and its copies under the host's symmetry. Any form on an unlike site or along an unlike bond wasn't strained, though it can lie close in energy and have slopes of the other sign.", "notes": ["At the charge -2: In the search this pair lay above its separated parts at every Fermi level, so it isn't bound, and would last only while they can't move.", "By the search it can also take the charge +1 and +2, at which it wasn't strained.", "All the methods share a supercell and k-point that needn't have the host's symmetry. Where an unpaired electron has nearly equal orbitals to choose from, that can pick one or turn the dipole."], "host_crystal": {"space_group": "R-3c", "a_b_c_Å": {"HSE06": [4.753, 4.753, 12.98], "DD-r²SCAN": [4.719, 4.719, 12.89], "r²SCAN": [4.759, 4.759, 12.996]}, "volume_per_atom_Å3": {"HSE06": 8.46, "DD-r²SCAN": 8.29, "r²SCAN": 8.5}, "bulk_modulus_GPa": {"HSE06": 258, "DD-r²SCAN": 277, "r²SCAN": 255}, "elastic_constants_in_HSE06_GPa": {"C11": 500, "C12": 166, "C13": 121, "C14": 21, "C24": -21, "C33": 503, "C44": 150, "C56": 21, "C66": 167}, "band_gap_eV": {"HSE06": 8.17, "DD-r²SCAN": 10.51, "r²SCAN": 7.15}, "gap_under_pressure_meV_per_GPa": {"HSE06": 51.3, "DD-r²SCAN": 50.2, "r²SCAN": 49.6, "G₀W₀": 56.8}, "dipole_to_add_per_unit_charge_for_the_conduction_band_in_HSE06_eV": [17.6, 17.6, 5.3, 0.0, 0.0, 0.0]}, "states": [{"charge": 0, "net_spin_μB": 0, "structure_in_HSE06": {"point_group_within_0.1_Å": "1", "in_words": "One Ca has 2 O at 2.08 to 2.09 Å, 3 O at 2.24 to 2.30 Å, 1 O at 2.45 Å and 3 Al at 2.80 to 2.96 Å, and lies 0.44 Å from a site of Al, which in the perfect crystal has 6 neighbours at a mean 1.91 Å. One Zn has 3 O at 1.86 to 1.91 Å and 1 O at 2.17 Å, and lies 0.58 Å from a site of Al, which in the perfect crystal has 6 neighbours at a mean 1.91 Å. The host's other largest moves are O by 0.76 Å and O by 0.38 Å.", "nearest_atoms_Å": ["Ca -0.05 -1.27 -1.18", "Zn 0.05 1.27 1.18", "O 0.83 2.93 1.48", "O 1.04 -0.29 1.41", "O -1.82 1.17 1.54", "O 1.95 -1.61 -0.69", "O -1.03 -3.05 -0.69", "O -0.92 0.74 -0.69", "O -1.50 -1.47 -2.95", "O 0.77 -0.14 -3.00", "O -0.90 2.21 -0.79", "O 0.79 -2.75 -2.94", "Al 0.12 1.32 -2.23", "Al -2.33 -2.85 -2.07", "Al 0.03 -1.48 -4.13"]}, "Bader_charges_and_volumes_in_HSE06": "Ca +1.56 e and 10.0 Å³; Zn +1.37 e and 8.4 Å³; the perfect host's Al +2.59 e and 3.1 Å³; the perfect host's O -1.72 e and 12.0 Å³", "elastic_dipole_eV": {"HSE06": [37.1, 25.0, 27.5, 1.1, 0.6, 1.1], "DD-r²SCAN": [38.8, 26.3, 27.9, 1.0, 0.6, 0.9], "r²SCAN": [36.5, 24.2, 26.4, 0.9, 0.5, 0.9]}, "relaxation_volume_Å3": {"HSE06": 18.6, "DD-r²SCAN": 17.9, "r²SCAN": 18.2}, "slopes_of_the_formation_energy": {"meV_per_%_of_biaxial_strain": {"(0 0 1)": {"HSE06": -489, "DD-r²SCAN": -516, "r²SCAN": -482}}, "meV_per_%_of_strain_under_uniaxial_stress": {"[1 0 0]": {"HSE06": -248, "DD-r²SCAN": -261, "r²SCAN": -248}, "[0 1 0]": {"HSE06": -121, "DD-r²SCAN": -133, "r²SCAN": -122}, "[1 1 0]": {"HSE06": -145, "DD-r²SCAN": -152, "r²SCAN": -140}}}}, {"charge": -1, "net_spin_μB": 1, "structure_in_HSE06": {"point_group_within_0.04_Å": "1", "in_words": "One Ca has 3 O at 2.07 to 2.12 Å, 3 O at 2.28 to 2.34 Å and 4 Al at 2.83 to 2.93 Å, and lies 0.33 Å from a site of Al, which in the perfect crystal has 6 neighbours at a mean 1.91 Å. One Zn has 4 O at 1.90 to 2.04 Å and 1 O at 2.25 Å, and lies 0.26 Å from a site of Al, which in the perfect crystal has 6 neighbours at a mean 1.91 Å. The host's other largest moves are O by 0.50 Å and O by 0.31 Å. The largest moments, in μB, are 0.46 on O and 0.39 on O.", "nearest_atoms_Å": ["Ca -0.02 -1.33 -1.05", "Zn 0.02 1.33 1.05", "O 0.80 2.94 1.67", "O 1.02 -0.21 1.62", "O -1.81 1.22 1.72", "O -0.95 0.51 -0.54", "O -1.07 -3.03 -0.49", "O 1.96 -1.56 -0.49", "O 1.51 1.29 -0.62", "O -1.53 -1.44 -2.77", "O 0.73 -0.06 -2.80", "O -0.75 2.69 -0.67", "O 0.79 -2.71 -2.76", "Al 0.04 1.38 -1.91", "Al 0.01 -1.42 -3.94", "Al -2.37 -2.80 -1.87", "Al 2.39 -2.79 -1.86"]}, "Bader_charges_and_volumes_in_HSE06": "Ca +1.54 e and 9.7 Å³; Zn +1.38 e and 8.1 Å³", "elastic_dipole_eV": {"HSE06": [37.3, 29.7, 18.1, -1.4, 0.3, -0.7], "DD-r²SCAN": [39.4, 31.3, 18.9, -1.6, 0.4, -0.8], "r²SCAN": [34.9, 30.0, 14.8, -1.5, -0.9, -0.5]}, "relaxation_volume_Å3": {"HSE06": 17.4, "DD-r²SCAN": 17.1, "r²SCAN": 16.4}, "relaxation_volume_with_the_Fermi_level_at_the_conduction_band_Å3": {"HSE06": 9.2, "DD-r²SCAN": 9.0, "r²SCAN": 8.5}, "slopes_of_the_formation_energy": {"meV_per_%_of_biaxial_strain": {"(0 0 1)": {"HSE06": -583, "DD-r²SCAN": -616, "r²SCAN": -580}}, "meV_per_%_of_strain_under_uniaxial_stress": {"[1 0 0]": {"HSE06": -256, "DD-r²SCAN": -273, "r²SCAN": -239}, "[0 1 0]": {"HSE06": -187, "DD-r²SCAN": -200, "r²SCAN": -191}, "[1 1 0]": {"HSE06": -170, "DD-r²SCAN": -179, "r²SCAN": -183}}}}, {"charge": -2, "net_spin_μB": 0, "structure_in_HSE06": {"point_group_within_0.1_Å": "1", "in_words": "One Zn has 3 O at 1.92 to 1.95 Å and 3 O at 2.11 to 2.26 Å, and lies 0.18 Å from a site of Al, which in the perfect crystal has 6 neighbours at a mean 1.91 Å. One Ca has 6 O at 2.05 to 2.31 Å, 1 Zn at 2.81 Å and 3 Al at 2.83 to 2.88 Å, and lies 0.23 Å from a site of Al, which in the perfect crystal has 6 neighbours at a mean 1.91 Å. The host's other largest moves are O by 0.33 Å and O by 0.32 Å.", "nearest_atoms_Å": ["Zn -1.15 0.67 0.44", "Ca 1.15 -0.67 -0.44", "O -0.25 -0.80 1.28", "O -0.38 2.31 1.15", "O -2.97 0.55 1.14", "O 0.16 0.96 -1.18", "O 0.34 -2.47 -1.10", "O 3.14 -0.57 -1.10", "O -1.94 -0.63 -1.14", "O -2.01 2.05 -1.14", "O 2.02 0.61 1.22", "O 1.97 -2.08 1.21", "Al 1.21 -0.73 2.38", "Al 1.20 -3.46 0.29", "Al 3.59 0.67 0.28"]}, "Bader_charges_and_volumes_in_HSE06": "Zn +1.37 e and 8.0 Å³; Ca +1.53 e and 9.5 Å³", "elastic_dipole_eV": {"HSE06": [38.4, 41.7, 17.5, -1.9, 0.8, 0.7], "DD-r²SCAN": [40.4, 43.9, 18.3, -2.0, 0.8, 0.8], "r²SCAN": [37.6, 41.1, 16.2, -1.9, 0.8, 0.7]}, "relaxation_volume_Å3": {"HSE06": 19.9, "DD-r²SCAN": 19.5, "r²SCAN": 19.5}, "relaxation_volume_with_the_Fermi_level_at_the_conduction_band_Å3": {"HSE06": 3.5, "DD-r²SCAN": 3.4, "r²SCAN": 3.6}, "slopes_of_the_formation_energy": {"meV_per_%_of_biaxial_strain": {"(0 0 1)": {"HSE06": -717, "DD-r²SCAN": -755, "r²SCAN": -710}}, "meV_per_%_of_strain_under_uniaxial_stress": {"[1 0 0]": {"HSE06": -233, "DD-r²SCAN": -247, "r²SCAN": -231}, "[0 1 0]": {"HSE06": -253, "DD-r²SCAN": -268, "r²SCAN": -254}, "[1 1 0]": {"HSE06": -267, "DD-r²SCAN": -284, "r²SCAN": -267}}}}], "levels": [{"transition": "(0/-1)", "above_the_valence_band_eV": {"HSE06": 1.3, "DD-r²SCAN": 2.2, "r²SCAN": 0.09}, "growth_of_its_distance_from_the_valence_band_meV_per_GPa": {"HSE06": -7, "DD-r²SCAN": -5, "r²SCAN": -11}, "growth_of_its_distance_from_the_conduction_band_meV_per_GPa": {"HSE06": 58, "DD-r²SCAN": 55, "r²SCAN": 61}}, {"transition": "(-1/-2)", "notes": ["These charges' lowest forms are different centres, on unlike sites, along unlike axes or with their parts exchanged. So this level and its shifts hold only if the defect can move from one to the other."], "above_the_valence_band_eV": {"HSE06": 1.93, "DD-r²SCAN": 2.92, "r²SCAN": 1.42}, "growth_of_its_distance_from_the_valence_band_meV_per_GPa": {"HSE06": 15, "DD-r²SCAN": 15, "r²SCAN": 19}, "growth_of_its_distance_from_the_conduction_band_meV_per_GPa": {"HSE06": 36, "DD-r²SCAN": 35, "r²SCAN": 30}}], "agreement_of_the_methods": "Each of the defect's volumes and slopes has 3 methods. Of the 21 that aren't close to zero, they agree on every sign, and their range is a median 7% of the largest size. They agree on the order of the charges' volumes.", "series_in_HSE06": {"hydrostatic_pressure": {"volume_change_%": [-1.5, 0.0, 1.5], "pressure_GPa": [3.99, 0.0, -3.74], "band_gap_eV": [8.369, 8.17, 7.973], "charge_0": {"change_in_formation_energy_meV": [446, 0, -448], "mean_distance_from_Ca_to_its_5_nearest_O_Å": [2.194, 2.202, 2.211], "mean_distance_from_Zn_to_its_3_nearest_O_Å": [1.863, 1.874, 1.885]}, "charge_-1": {"change_in_formation_energy_meV": [422, 0, -417], "mean_distance_from_Ca_to_its_5_nearest_O_Å": [2.159, 2.169, 2.18], "mean_distance_from_Zn_to_its_4_nearest_O_Å": [1.941, 1.95, 1.959]}, "charge_-2": {"change_in_formation_energy_meV": [482, 0, -476], "mean_distance_from_Zn_to_its_4_nearest_O_Å": [1.967, 1.979, 1.992], "mean_distance_from_Ca_to_its_5_nearest_O_Å": [2.133, 2.144, 2.155]}, "(0/-1)_above_the_valence_band_eV": [1.273, 1.298, 1.329], "(-1/-2)_between_different_centres_above_the_valence_band_eV": [1.991, 1.93, 1.871]}, "biaxial_strain_on_(0 0 1)": {"strain_%": [-2.0, -1.0, 0.0, 1.0, 2.0], "stress_GPa": [-13.01, -6.29, 0.0, 5.88, 11.37], "volume_change_per_unit_strain": 1.52, "band_gap_eV": [8.594, 8.408, 8.17, 7.843, 7.519], "rise_of_the_valence_top_beyond_its_mean_slope_meV": [222, 88, 0, -2, -6], "charge_0": {"change_in_formation_energy_meV": [959, 484, 0, -494, -996], "mean_distance_from_Ca_to_its_5_nearest_O_Å": [2.176, 2.189, 2.202, 2.216, 2.231], "mean_distance_from_Zn_to_its_3_nearest_O_Å": [1.841, 1.857, 1.874, 1.892, 1.909]}, "charge_-1": {"change_in_formation_energy_meV": [945, 496, 0, -580, -1153], "mean_distance_from_Ca_to_its_5_nearest_O_Å": [2.138, 2.154, 2.169, 2.185, 2.201], "mean_distance_from_Zn_to_its_4_nearest_O_Å": [1.926, 1.938, 1.95, 1.962, 1.974]}, "charge_-2": {"change_in_formation_energy_meV": [986, 541, 0, -712, -1413], "mean_distance_from_Zn_to_its_4_nearest_O_Å": [1.961, 1.969, 1.979, 1.989, 2.0], "mean_distance_from_Ca_to_its_5_nearest_O_Å": [2.115, 2.129, 2.144, 2.159, 2.174]}, "(0/-1)_above_the_valence_band_eV": [1.284, 1.309, 1.298, 1.212, 1.14], "(-1/-2)_between_different_centres_above_the_valence_band_eV": [1.971, 1.975, 1.93, 1.798, 1.67]}, "uniaxial_stress_along_[1 0 0]_unless_another_is_named": {"strain_%": [-1.0, 0.0, 1.0], "stress_GPa": [-4.3, 0.0, 4.23], "volume_change_per_unit_strain": 0.53, "band_gap_eV": [8.242, 8.17, 8.053], "rise_of_the_valence_top_beyond_its_mean_slope_meV": [40, 0, 0], "charge_0": {"direction": ["[0 1 0]", null, "[1 0 0]"], "change_in_formation_energy_meV": [120, 0, -250], "mean_distance_from_Ca_to_its_5_nearest_O_Å": [2.196, 2.202, 2.21], "mean_distance_from_Zn_to_its_3_nearest_O_Å": [1.867, 1.874, 1.878]}, "charge_-1": {"direction": ["[1 1 0]", null, "[1 0 0]"], "change_in_formation_energy_meV": [126, 0, -258], "mean_distance_from_Ca_to_its_5_nearest_O_Å": [2.166, 2.169, 2.177], "mean_distance_from_Zn_to_its_4_nearest_O_Å": [1.946, 1.95, 1.953]}, "charge_-2": {"direction": ["[1 0 0]", null, "[1 1 0]"], "change_in_formation_energy_meV": [150, 0, -269], "mean_distance_from_Zn_to_its_4_nearest_O_Å": [1.973, 1.979, 1.985], "mean_distance_from_Ca_to_its_5_nearest_O_Å": [2.14, 2.144, 2.151]}, "(0/-1)_above_the_valence_band_eV": [1.304, 1.298, 1.29], "(-1/-2)_between_different_centres_above_the_valence_band_eV": [1.954, 1.93, 1.919]}}, "run_times": ["HSE06 relaxation and search for lower states of the perfect supercell, in the DFT code (190 atoms): 35 s on one H200.", "HSE06 relaxation and search for lower states, in the DFT code, 3 runs (190 atoms): 25 to 33 s each on one H100.", "HSE06 relaxations and searches for lower states under strain of the perfect supercell, in the DFT code (190 atoms): 43 s on one H100.", "HSE06 relaxations and searches for lower states under strain of the perfect supercell, in the DFT code, 4 runs (190 atoms): 38 to 74 s each on one H200.", "HSE06 relaxations and searches for lower states under strain, in the DFT code, 3 runs (190 atoms): 171 to 193 s each on one H100.", "DD-r²SCAN relaxation and search for lower states of the perfect supercell, in the DFT code (190 atoms): 36 s on one H200.", "DD-r²SCAN relaxation and search for lower states, in the DFT code, 3 runs (190 atoms): 36 to 48 s each on one H100.", "r²SCAN relaxation and search for lower states of the perfect supercell, in the DFT code (190 atoms): 118 s on 8 vCPUs (AMD EPYC).", "r²SCAN relaxation and search for lower states, in the DFT code, 3 runs (190 atoms): 166 to 350 s each on 8 vCPUs (AMD EPYC 9755)."]}